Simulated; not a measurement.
{"reaction": "Si(CH3)3(N(CH3)2) + O → Si(CH3)3(N(CH2)(CH3)) + OH", "what": "Abstraction in the gas: O takes H from C.", "about": "One reaction of two uncharged molecules in the gas. The first is a precursor for atomic layer or chemical vapour deposition, a fragment of one or the product of its earlier exchanges, and the other a co-reactant, etchant, by-product or radical that it may meet. Such reactions run where doses overlap, and are only analogues of those on a surface. The reaction was listed by rule, so the same pair may react faster in another way, and its molecules may never have been made. Each is taken as a monomer, though some, such as BH3 and many of Al's, dimerise. Formulas show which atoms are joined, and no multiple bonds.", "method": {"program": "PySCF 2.15.1, in Gaussian basis sets with density fitting. Elements beyond Kr have scalar-relativistic core potentials, and lighter ones no relativity.", "search": "The learned potential OrbMol-v2 searched each molecule's shapes, conformers and spins. It sought the path from random guesses with the bonds half made, and by drawing the free molecules together, and followed each saddle down on both sides. Isomers of one complex are taken to interconvert freely.", "structures": "The lowest few forms of each molecule and the lowest path's saddles were relaxed in ωB97X-D3(BJ), in def2-TZVP with def2-SVP on C and H. So were that path's intermediates, and the reactants' complex and the deepest one where the potential binds them by over 34 kJ/mol, in one whole spin. That functional also gave the harmonic vibrations (by finite differences), the dipoles, the Mayer bond orders and the Hirshfeld charges, whose free atoms are spherical, spin-restricted Hartree–Fock ones.", "energies": "Single points on those structures in def2-TZVPD, with no counterpoise correction. ωB97M-V is the main method, and each molecule has the spin that is lowest in it. Open shells are unrestricted, and so is a singlet saddle, pair's complex or molecule with a partly filled d shell, where ωB97X-D3(BJ) finds that lower. Those states were tested for stability only in that functional, from which the others start. The d⁰ molecules of Cr, Ru and Os were tested too, unless a doubt says otherwise, but are taken as open shells only where all four functionals prefer that by 8 kJ/mol or more, since exact exchange favours it. Other singlet molecules are restricted and untested. r²SCAN has no exact exchange, and usually puts barriers too low. Spin–orbit coupling is left out, but for the levels of free O, OH and halogen atoms, which are from separate first-order PBE0 runs in our DFT code.", "CCSD(T)": "On restricted Hartree–Fock orbitals with a frozen core, in def2-TZVPP, plus MP2's change on going to def2-QZVPP. It isn't extrapolated to a complete basis. Transition metals' outer s and p shells, and the d shells of Ga to Br and In to I, are correlated in these valence bases with no counterpoise correction, which overbinds their saddles and complexes (by up to 26 kJ/mol, or 39%, in a few tests in MP2).", "thermal_terms": "Ideal gases at 1 bar, of rigid rotors with unscaled harmonic vibrations, each in one conformer. The entropy of modes under about 100 cm⁻¹ is damped by Grimme's formula. All the methods share these terms.", "rates": "Transition-state theory from the free reactants over each saddle, with Eckart's tunnelling. That is in series with their meeting, as hard spheres 5 Å across, and with the products' parting, by detailed balance with such a meeting (or for a single product, with its falling apart at kT/h). They're forward rates, in the limit of high pressure, with any complex in a steady state. An error of 10 kJ/mol changes one eightfold at 300 °C. The shared entropies' error can be tenfold too, and isn't in the spread."}, "known_errors": ["Against measurements on small molecules, ωB97M-V missed three of our five marks. Its reaction enthalpies are off by 7 kJ/mol on average (8%) in 27 cases with no transition metal, which passed, and by 20 (24%) in 14 with one, which missed. Its 16 rates of abstraction are off threefold on average, which passed. Its 12 other rates are off twentyfold, and their changes between like cases by 106%, which missed. The worst are its only two of transition metals: Ti(NMe2)4 with NH3 is ten million times too slow, for no known reason, and Fe(CO)4 with H2, which changes spin, 20,000 times too fast. Its 20 activation energies are off by 7 kJ/mol (42%), which missed. In that order CCSD(T), which lacks that Ti case, is off by 6%, 16%, elevenfold, eightfold and 21%. Four more cases have no calculated rate. Nearly all the rates are of silanes and germanes, and none is of Mo, W, Ru, Rh or Ir, nor of an exchange between centres, a silylation, an addition to an oxo or a transfer of O.", "In 47 random cases with a rate, most of them small, a separate search from other random starts gave one over ten times higher in 1 (2%), by 300,000 times, and over ten times lower in 2.", "DFT refines only the potential's lowest saddle for a stage, unless that fails. "], "molecules": {"Si(CH3)3(N(CH3)2)": {"spin": "singlet", "reacting_bonds": ["C–H 1.10 Å, order 0.96"], "charges_e": ["C -0.07"], "dipole_D": 0.31, "symmetry_number": 1}, "O": {"spin": "triplet", "dipole_D": 0.0, "symmetry_number": 1}, "Si(CH3)3(N(CH2)(CH3))": {"spin": "doublet", "dipole_D": 1.08, "symmetry_number": 1}, "OH": {"spin": "doublet", "reacting_bonds": ["O–H 0.98 Å, order 0.99"], "charges_e": ["O -0.17"], "dipole_D": 1.75, "symmetry_number": 1}}, "reaction_enthalpy_at_298_K_kJ_mol": {"ωB97M-V": -52.6, "PW6B95-D3(BJ)": -54.4, "PBE0-D3(BJ)": -58.1, "r²SCAN-D4": -74.3, "CCSD(T)": -45.1, "range": "29.2 kJ/mol, 51% of their mean size", "signs": "agree"}, "of_which_zero_point_kJ_mol": -13.9, "reaction_entropy_at_298_K_J_mol_K": 32.8, "ωB97M-V_reaction_free_energy_at_1_bar_kJ_mol": {"100 °C": -64.9, "200 °C": -68.6, "300 °C": -72.4, "400 °C": -76.3}, "paths": [{"whole_spin": "triplet", "tries": 312, "path": "The lowest found. A lower one may exist.", "stages": [{"saddle_between": "the reactants' complex and the products' complex, by descents in DFT", "imaginary_mode_cm-1": "88i", "enthalpy_over_the_free_reactants_at_298_K_kJ_mol": {"ωB97M-V": -8.3, "PW6B95-D3(BJ)": -21.2, "PBE0-D3(BJ)": -21.9, "r²SCAN-D4": -43.2, "range": "34.9 kJ/mol, 148% of their mean size", "signs": "agree"}, "of_which_zero_point_kJ_mol": -1.4, "entropy_at_298_K_J_mol_K": -113.5, "parting": ["C–H 1.13 Å, order 0.89"], "forming": ["O–H 1.81 Å, order 0.09"], "charge_on_the_first_reactants_atoms_e": 0.05, "spin_on_them": 0.18, "structure_Å": "C 0.00 0.00 0.00; H 0.42 0.80 0.63; H 0.63 -0.90 0.13; H -1.01 -0.25 0.39; N -0.03 0.41 -1.39; C -0.55 -0.61 -2.26; H -0.03 -1.57 -2.10; H -1.65 -0.82 -2.06; H -0.46 -0.33 -3.32; Si -0.31 2.09 -1.76; C -2.03 2.62 -1.24; H -2.20 3.69 -1.44; H -2.80 2.05 -1.79; H -2.19 2.45 -0.16; C 0.95 3.12 -0.84; H 1.97 2.80 -1.07; H 0.85 4.18 -1.14; H 0.81 3.08 0.25; C -0.12 2.34 -3.60; H -0.92 1.86 -4.18; H -0.15 3.42 -3.83; H 0.85 1.95 -3.96; O -3.31 -0.52 -1.43"}], "lowest_complexes_found": [{"what": "the products' complex", "enthalpy_over_the_free_reactants_at_298_K_kJ_mol": {"ωB97M-V": -77.6, "PW6B95-D3(BJ)": -80.7, "PBE0-D3(BJ)": -86.7, "r²SCAN-D4": -104.0, "range": "26.4 kJ/mol, 30% of their mean size", "signs": "agree"}, "entropy_at_298_K_J_mol_K": -105.4, "parting": ["C–H 1.99 Å, order 0.18"], "forming": ["O–H 1.00 Å, order 0.90"], "charge_on_the_first_reactants_atoms_e": 0.2, "spin_on_them": 1.01}, {"what": "the reactants' complex", "enthalpy_over_the_free_reactants_at_298_K_kJ_mol": {"ωB97M-V": -33.4, "PW6B95-D3(BJ)": -40.6, "PBE0-D3(BJ)": -40.8, "r²SCAN-D4": -62.8, "range": "29.4 kJ/mol, 66% of their mean size", "signs": "agree"}, "entropy_at_298_K_J_mol_K": -115.6, "parting": ["C–H 1.10 Å, order 0.95"], "forming": ["O–H 2.78 Å, order 0.00"], "other_bonds_between_the_two": ["N–O 2.21 Å, order 0.29"], "charge_on_the_first_reactants_atoms_e": 0.15, "spin_on_them": 0.32}]}], "rates": {"°C": [100, 200, 300, 400], "log10_rate_constant_cm3_per_molecule_and_s": {"ωB97M-V": [-11.3, -11.4, -11.5, -11.5], "PW6B95-D3(BJ)": [-9.6, -10.0, -10.3, -10.5], "PBE0-D3(BJ)": [-9.6, -10.0, -10.3, -10.5], "r²SCAN-D4": [-9.2, -9.2, -9.2, -9.3], "range": [2.1, 2.2, 2.3, 2.2]}, "ωB97M-V_log10_chance_per_collision": [-2.0, -2.2, -2.3, -2.4], "ωB97M-V_limited_at_300_°C_by": "a saddle", "ωB97M-V_tunnelling_factor_at_the_highest_saddle": [1.0, 1.0, 1.0, 1.0]}, "doubts": ["Some of these results are doubtful; see the notes after them."], "notes_on_the_results": {"doubts": ["Its highest saddle lies below the free reactants in electronic energy, where transition-state theory overstates the rate. No barrier was sought on the way into the complex before it."]}, "run_times": ["search over shapes, conformers and spins, with the learned potential OrbMol-v2, 3 runs (2 to 22 atoms): 9 to 74 s each on 4 vCPUs (AMD EPYC, Intel Xeon).", "ωB97X-D3(BJ) relaxations and vibrations, and single points in four functionals, in PySCF, 2 runs (21 to 22 atoms): 660 to 1,014 s each on 8 vCPUs (AMD EPYC).", "ωB97X-D3(BJ) relaxations and vibrations, and single points in four functionals, in PySCF, 2 runs (1 to 2 atoms): 5 to 7 s each on 4 vCPUs (AMD EPYC).", "search for a reaction's path, with the learned potential OrbMol-v2, 2 runs (23 atoms): 748 to 1,533 s each on 16 vCPUs (AMD EPYC).", "ωB97X-D3(BJ) saddle search and vibrations, and single points in four functionals, in PySCF (23 atoms): 4,046 s on 8 vCPUs (AMD EPYC).", "ωB97X-D3(BJ) relaxation of a complex, its vibrations, and single points in four functionals, in PySCF, 2 runs (23 atoms): 2,027 to 2,788 s each on 8 vCPUs (AMD EPYC).", "CCSD(T) in a triple-zeta basis, and MP2 in that and a quadruple-zeta one, in PySCF, 2 runs (21 to 22 atoms): 2,165 to 13,246 s each on 32 vCPUs (AMD EPYC).", "CCSD(T) in a triple-zeta basis, and MP2 in that and a quadruple-zeta one, in PySCF, 2 runs (1 to 2 atoms): 5 s each on 4 vCPUs (AMD EPYC)."]}